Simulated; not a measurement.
{"material": "I4/mmm Sr₄P₂O(101) on R-3m Ca₂PI(0001)", "family": "junctions of semiconductors and insulators", "design": {"substrate": "Ca2PI", "film": "Sr4P2O", "fit": 1}, "method": "One abrupt interface between two stoichiometric slabs in vacuum, at 0 K, with the film strained to the substrate. Indices are on the axes of each space group's standard setting. Each crystal was relaxed beforehand in r²SCAN+rVV10 in VASP. The learned potential PET-MAD ranked its faces and endings, and with D3 chose the arrangement, and but for magnetic metals and some other magnets set the film's thinning and inner displacements and each slab's far face, which DFT holds as they are. r²SCAN+rVV10 in our DFT code (PAW, 480 eV, dipole correction) relaxed up to 6 Å on each side of the interface, and the same atoms of each slab alone, for up to three pairs of endings. The values are those of the pair with the highest work of separation less the cost of its two cuts, which is the potential's less what the bare slabs gain in DFT. Band edges are those of the unstrained bulk crystals in HSE06, plus any spin–orbit shift from r²SCAN in VASP, lined up by the atoms' potentials in each slab's middle, and followed to the interface along any field there.", "check_against_measurements": {"summary": "The valence offsets were compared with published measurements on 103 pairs, whatever face was measured, and the conduction offsets on 40, many of them derived from measured gaps. They were 0.91 and 0.93 eV off (root mean square). Half of the valence offsets were within 0.38 eV, but 19 missed by over 1 eV, and the worst by 3.9 eV. Sorted afterwards, those with a face that is said to be made neutral by a partly filled plane, or with a warning of a field, did no better than predicting no change, and those with a gap of over 6 eV were about 1.2 eV off. The work and the dipole are unchecked. About a fifth of the library was added after this comparison: most of its magnets, ordered alloys and semimetals, every crystal of over 24 atoms, and those with Pr, Nd or a noble gas.", "properties": {"valence offset": {"bar": "missed, with a mean error in a change of 0.92 eV, against a bar of 0.35 and 1.76 for predicting no change", "least_change_taken_as_resolved": "0.95 eV"}, "conduction offset": {"bar": "missed, with a mean error in a change of 0.70 eV, against a bar of 0.35 and 1.42 for predicting no change", "least_change_taken_as_resolved": "0.95 eV"}}}, "known_limit": "Our DFT code often warns that a k-mesh, which is shifted off Γ, lacks the crystal's symmetry. For 107 bulk crystals with that warning, the HSE06 gaps were within 0.1 eV of VASP's. Its effect on the slabs is untested.", "warnings": ["Nothing tests how far the two crystals would react in time, or whether this interface could be grown. Other faces, endings or oxygen contents can give very different values."], "caution": "Some of these results are doubtful; see the notes after them.", "substrate": {"formula": "Ca2PI", "space_group": "R-3m", "lattice_lengths_A": [4.289, 4.289, 22.14], "face": "(0001)", "cells_in_the_ending": 2, "outer_planes_before_relaxing": "I, Ca₂ at 2.3 Å", "on_the_relaxed_bare_face": "each element's outermost atom lies at a depth of 0.0 Å for I, 2.1 Å for Ca and 3.4 Å for P", "hse06_gap_eV": 2.32, "r2scan_rvv10_gap_without_spin_orbit_coupling_eV": 1.91, "spin_orbit_coupling_included": true, "bare_ionisation_energy_eV": 5.37, "bare_electron_affinity_eV": 3.05}, "film": {"formula": "Sr4P2O", "space_group": "I4/mmm", "lattice_lengths_A": [4.796, 4.796, 15.947], "face": "(101)", "cells_in_the_ending": 1, "outer_planes_before_relaxing": "Sr, P at 0.9 Å, Sr at 1.5 Å, P at 2.1 Å", "on_the_relaxed_bare_face": "each element's outermost atom lies at a depth of 0.0 Å for Sr, 0.6 Å for P and 2.9 Å for O", "note": "The lattice lengths are the unstrained crystal's, and the bare levels the strained film's.", "hse06_gap_eV": 1.91, "r2scan_rvv10_gap_without_spin_orbit_coupling_eV": 1.52, "spin_orbit_coupling_included": true, "bare_ionisation_energy_eV": 3.42, "bare_electron_affinity_eV": 1.52}, "fit": "3 cells of Sr₄P₂O(101) on 8 of Ca₂PI(0001), with [1-3-1] along [1-540], in 127.4 Å² and 201 atoms; the film is strained by +3.3% and +3.0% in the plane and −1.1% along its normal", "values": {"valence_offset_eV": 1.39, "conduction_offset_eV": 0.97, "work_of_separation_J_per_m2": 0.24, "shortest_distance_across_A": 3.45, "interface_dipole_eV": -0.56, "alignment": "staggered (type II), with the lower conduction edge in Ca₂PI and the higher valence edge in Sr₄P₂O"}, "standard_errors": {}, "definitions": {"valence_offset_eV": "The film's valence edge less the substrate's.", "conduction_offset_eV": "The film's conduction edge less the substrate's.", "work_of_separation_J_per_m2": "The energy to part the interface into two relaxed slabs, with the film still strained.", "shortest_distance_across_A": "The shortest distance between an atom of the substrate and one of the film.", "interface_dipole_eV": "How far joining raises the film's levels against the substrate's, from where a common vacuum level puts them."}, "search": ["the learned potential PET-MAD, with D3's dispersion, relaxed 32 placings of 2 pairs of endings, and has a work of separation of 0.36 J/m² for this one", "Ca₂PI(0001) is made neutral by a partly filled outer plane, and ends, before relaxing and in 2 cells of its face, in I, Ca₂ at 2.3 Å", "Sr₄P₂O ends, before relaxing and in one cell of its face, in Sr, P at 0.9 Å, Sr at 1.5 Å, P at 2.1 Å"], "other_endings": ["in the same DFT with Sr₄P₂O ending in SrO, Sr at 0.8 Å, P at 1.7 Å, Sr at 2.3 Å, which ranks 0.05 J/m² behind: valence offset +1.76 eV, conduction offset +1.34 eV, dipole −0.50 eV and work of separation 0.19 J/m², with a bare ionisation energy of 3.11 eV for Sr₄P₂O and Sr–I nearest across (its joined cell's furthest atom, of Sr, moved 0.60 Å; less sure, for a field in a slab)"], "bonding": "shortest distance across 3.45 Å (Sr–I, the film's atom first); contacts within 1.17 times their covalent radii and 0.7 Å of both atoms' shortest: Sr–I 4.7 per nm² at 3.45–3.82 Å", "structure": {"cell_A": [[-10.723, 3.714, 0.0], [-2.145, -11.143, 0.0], [0.0, 0.0, 60.48]], "symbols": "I Ca Ca P P Ca Ca I I Ca Ca P P Ca Ca I I Ca Ca P P Ca Ca I I Ca Ca P P Ca Ca I I Ca Ca P P Ca Ca I I Ca Ca P P Ca Ca I I Ca Ca P P Ca Ca I I Ca Ca P P Ca Ca I I Ca Ca P P Ca Ca I I Ca Ca P P Ca Ca I I Ca Ca P P Ca Ca I I Ca Ca P P Ca Ca I Sr O Sr P Sr P Sr Sr O Sr P Sr P Sr Sr O Sr P Sr P Sr Sr O Sr P Sr P Sr Sr O Sr P Sr P Sr Sr O Sr P Sr P Sr Sr O Sr P Sr P Sr Sr O Sr P Sr P Sr Sr O Sr P Sr P Sr Sr O Sr P Sr P Sr Sr O Sr P Sr P Sr Sr O Sr P Sr P Sr Sr O Sr P Sr P Sr Sr O Sr P Sr P Sr Sr O Sr P Sr P Sr", "substrate_atoms": 96, "positions_from_the_learned_potential_A": [[-6.56, -6.26, 7.41], [-8.47, -7.37, 9.64], [-8.72, -0.08, 9.46], [-6.44, -8.67, 11.08], [-8.58, 2.48, 10.84], [-6.49, 1.2, 12.32], [-6.39, -6.17, 12.4], [-4.29, -7.43, 14.63], [-8.58, -7.43, 14.63], [-6.43, -8.67, 16.92], [-8.58, 2.48, 16.92], [-6.43, -6.19, 18.32], [-6.43, 1.24, 18.32], [-8.58, -7.43, 19.73], [-4.29, -7.43, 19.73], [-8.58, 2.48, 22.01], [-6.43, -8.67, 22.01], [-6.46, -6.2, 24.18], [-6.37, 1.24, 24.25], [-4.28, -7.43, 25.56], [-8.57, -7.43, 25.71], [-8.51, -4.91, 27.07], [-8.63, 2.43, 26.9], [-6.43, -6.23, 29.17], [-4.41, -9.98, 7.41], [-4.18, 0.06, 9.64], [-6.57, -3.8, 9.46], [-2.15, -1.25, 11.08], [-6.43, -1.24, 10.84], [-4.34, -2.51, 12.32], [-4.24, -9.88, 12.4], [-0.0, -0.0, 14.63], [-4.29, -0.0, 14.63], [-2.14, -1.24, 16.92], [-6.43, -1.24, 16.92], [-4.29, -9.91, 18.32], [-4.29, -2.48, 18.32], [-4.29, -0.0, 19.73], [-0.0, -0.0, 19.73], [-6.43, -1.24, 22.01], [-2.14, -1.24, 22.01], [-4.33, -9.94, 24.2], [-4.25, -2.45, 24.28], [-2.14, -11.14, 25.57], [-4.29, -0.02, 25.82], [-6.33, -8.59, 27.05], [-6.54, -1.29, 26.99], [-4.03, -9.69, 29.36], [-8.7, -2.55, 7.41], [-10.62, -3.66, 9.64], [-0.14, -0.08, 9.46], [-8.58, -4.96, 11.08], [-2.14, -8.67, 10.84], [-10.78, -6.23, 12.32], [-8.53, -2.45, 12.4], [-6.43, -3.71, 14.63], [-10.72, -3.71, 14.63], [-8.58, -4.95, 16.92], [-2.14, -8.67, 16.92], [-8.58, -2.48, 18.32], [-10.72, -6.19, 18.32], [-10.72, -3.71, 19.73], [-6.43, -3.71, 19.73], [-2.14, -8.67, 22.01], [-8.58, -4.95, 22.01], [-8.61, -2.5, 24.19], [-10.69, -6.16, 24.23], [-6.44, -3.71, 25.61], [-10.72, -3.71, 25.73], [-10.62, -1.17, 27.06], [-2.21, -8.7, 26.93], [-8.66, -2.47, 29.37], [-10.85, 1.16, 7.41], [-2.04, -3.66, 9.64], [-4.43, -7.51, 9.46], [-10.73, -1.25, 11.08], [-4.29, -4.95, 10.84], [-2.2, -6.23, 12.32], [-10.67, 1.26, 12.4], [-8.58, -0.0, 14.63], [-2.14, -3.71, 14.63], [-10.72, -1.24, 16.92], [-4.29, -4.95, 16.92], [-10.72, 1.24, 18.32], [-2.14, -6.19, 18.32], [-2.14, -3.71, 19.73], [-8.58, -0.0, 19.73], [-4.29, -4.95, 22.01], [-10.72, -1.24, 22.01], [-10.76, 1.21, 24.2], [-2.1, -6.16, 24.25], [-8.56, -0.01, 25.56], [-2.15, -3.71, 25.78], [-2.0, -1.19, 27.13], [-4.39, -5.02, 26.97], [-10.44, 1.35, 29.2], [-3.87, -7.98, 53.07], [-5.75, -9.66, 52.95], [-6.84, -2.83, 51.85], [-5.28, -5.53, 51.33], [-6.53, -8.33, 51.07], [-3.11, -9.3, 50.27], [-8.07, -5.66, 49.33], [-4.51, -6.88, 48.64], [-6.64, -8.13, 48.64], [-3.19, 0.73, 47.86], [-6.0, -4.33, 47.02], [-7.06, -7.41, 46.39], [-3.83, -8.02, 45.76], [-8.79, -4.41, 44.92], [-5.27, -5.56, 44.12], [-7.42, -6.79, 44.12], [-6.04, -9.18, 43.32], [-6.71, -3.09, 42.48], [-7.77, -6.18, 41.85], [-4.54, -6.79, 41.22], [-9.5, -3.17, 40.38], [-5.98, -4.32, 39.58], [-8.13, -5.56, 39.58], [-6.75, -7.95, 38.78], [-7.42, -1.86, 37.94], [-8.48, -4.95, 37.31], [-5.24, -5.63, 36.84], [-3.73, -8.25, 35.74], [-6.72, -3.05, 35.06], [-8.87, -4.27, 34.98], [-7.41, -6.79, 34.51], [-6.0, -9.35, 33.44], [-8.87, -4.21, 32.47], [-5.78, -4.6, 32.74], [-4.49, -7.05, 31.87], [-10.3, -1.79, 53.07], [-1.47, -7.18, 52.95], [-2.55, -0.35, 51.85], [-0.99, -3.06, 51.33], [-2.24, -5.85, 51.07], [-9.54, -3.11, 50.27], [-3.78, -3.19, 49.33], [-10.94, -0.69, 48.64], [-2.35, -5.66, 48.64], [-11.76, -4.22, 47.86], [-1.71, -1.85, 47.02], [-2.77, -4.93, 46.39], [-10.27, -1.83, 45.76], [-4.5, -1.93, 44.92], [-0.98, -3.08, 44.12], [-3.13, -4.31, 44.12], [-1.75, -6.7, 43.32], [-2.42, -0.62, 42.48], [-3.48, -3.7, 41.85], [-10.98, -0.6, 41.22], [-5.21, -0.7, 40.38], [-1.69, -1.85, 39.58], [-3.84, -3.08, 39.58], [-2.46, -5.47, 38.78], [-3.13, 0.61, 37.94], [-4.19, -2.47, 37.31], [-0.94, -3.14, 36.84], [-10.15, -2.05, 35.74], [-2.44, -0.56, 35.05], [-4.62, -1.73, 35.02], [-3.1, -4.38, 34.46], [-1.65, -6.9, 33.33], [-4.62, -1.72, 32.57], [-1.57, -2.17, 32.74], [-10.82, -0.79, 31.88], [-6.01, 0.69, 53.07], [-7.9, -0.99, 52.95], [-11.13, -5.3, 51.85], [-9.57, -8.01, 51.33], [-8.67, 0.34, 51.07], [-5.25, -0.63, 50.27], [-10.21, 3.0, 49.33], [-6.65, 1.79, 48.64], [-8.79, 0.53, 48.64], [-7.48, -1.75, 47.86], [-10.29, -6.8, 47.02], [-9.2, 1.26, 46.39], [-5.98, 0.65, 45.76], [-2.36, -10.6, 44.92], [-9.56, -8.03, 44.12], [-9.56, 1.88, 44.12], [-8.19, -0.51, 43.32], [-11.0, -5.57, 42.48], [-9.91, 2.49, 41.85], [-6.69, 1.88, 41.22], [-3.07, -9.37, 40.38], [-10.27, -6.8, 39.58], [-10.27, 3.11, 39.58], [-8.9, 0.72, 38.78], [-11.71, -4.34, 37.94], [-12.77, -7.42, 37.31], [-9.54, -8.08, 36.82], [-5.88, 0.43, 35.78], [-11.01, -5.52, 35.0], [-2.44, -10.47, 34.98], [-9.59, 1.86, 34.53], [-8.09, -0.65, 33.46], [-2.48, -10.45, 32.46], [-10.12, -7.07, 32.64], [-6.64, 1.68, 31.99]], "relaxed_positions_A": [[-6.56, -6.26, 7.41], [-8.47, -7.37, 9.64], [-8.72, -0.08, 9.46], [-6.44, -8.67, 11.08], [-8.58, 2.48, 10.84], [-6.49, 1.2, 12.32], [-6.39, -6.17, 12.4], [-4.29, -7.43, 14.63], [-8.58, -7.43, 14.63], [-6.43, -8.67, 16.92], [-8.58, 2.48, 16.92], [-6.43, -6.19, 18.32], [-6.43, 1.24, 18.32], [-8.58, -7.43, 19.73], [-4.29, -7.43, 19.73], [-8.58, 2.48, 22.01], [-6.43, -8.67, 22.01], [-6.45, -6.2, 24.25], [-6.37, 1.23, 24.31], [-4.27, -7.43, 25.6], [-8.57, -7.44, 25.72], [-8.51, -4.94, 27.15], [-8.6, 2.43, 27.0], [-6.43, -6.24, 29.18], [-4.41, -9.98, 7.41], [-4.18, 0.06, 9.64], [-6.57, -3.8, 9.46], [-2.15, -1.25, 11.08], [-6.43, -1.24, 10.84], [-4.34, -2.51, 12.32], [-4.24, -9.88, 12.4], [0.0, 0.0, 14.63], [-4.29, 0.0, 14.63], [-2.14, -1.24, 16.92], [-6.43, -1.24, 16.92], [-4.29, -9.91, 18.32], [-4.29, -2.48, 18.32], [-4.29, 0.0, 19.73], [0.0, 0.0, 19.73], [-6.43, -1.24, 22.01], [-2.14, -1.24, 22.01], [-4.31, -9.94, 24.29], [-4.25, -2.46, 24.36], [-2.13, -11.15, 25.63], [-4.28, -0.03, 25.84], [-6.33, -8.61, 27.14], [-6.53, -1.3, 27.06], [-4.06, -9.71, 29.32], [-8.7, -2.55, 7.41], [-10.62, -3.66, 9.64], [-0.14, -0.08, 9.46], [-8.58, -4.96, 11.08], [-2.14, -8.67, 10.84], [-10.78, -6.23, 12.32], [-8.53, -2.45, 12.4], [-6.43, -3.71, 14.63], [-10.72, -3.71, 14.63], [-8.58, -4.95, 16.92], [-2.14, -8.67, 16.92], [-8.58, -2.48, 18.32], [-10.72, -6.19, 18.32], [-10.72, -3.71, 19.73], [-6.43, -3.71, 19.73], [-2.14, -8.67, 22.01], [-8.58, -4.95, 22.01], [-8.59, -2.5, 24.25], [-10.69, -6.18, 24.29], [-6.43, -3.72, 25.64], [-10.72, -3.72, 25.75], [-10.6, -1.18, 27.12], [-2.19, -8.71, 27.01], [-8.64, -2.49, 29.31], [-10.85, 1.16, 7.41], [-2.04, -3.66, 9.64], [-4.43, -7.51, 9.46], [-10.73, -1.25, 11.08], [-4.29, -4.95, 10.84], [-2.2, -6.23, 12.32], [-10.67, 1.26, 12.4], [-8.58, 0.0, 14.63], [-2.14, -3.71, 14.63], [-10.72, -1.24, 16.92], [-4.29, -4.95, 16.92], [-10.72, 1.24, 18.32], [-2.14, -6.19, 18.32], [-2.14, -3.71, 19.73], [-8.58, 0.0, 19.73], [-4.29, -4.95, 22.01], [-10.72, -1.24, 22.01], [-10.75, 1.22, 24.28], [-2.11, -6.16, 24.32], [-8.55, -0.01, 25.58], [-2.15, -3.72, 25.81], [-2.01, -1.2, 27.25], [-4.39, -5.02, 27.06], [-10.45, 1.28, 29.19], [-3.88, -7.98, 53.02], [-5.76, -9.66, 52.9], [-6.85, -2.83, 51.8], [-5.29, -5.53, 51.28], [-6.54, -8.33, 51.02], [-3.11, -9.3, 50.22], [-8.07, -5.66, 49.28], [-4.51, -6.88, 48.59], [-6.65, -8.13, 48.59], [-3.19, 0.73, 47.81], [-6.01, -4.33, 46.97], [-7.07, -7.41, 46.34], [-3.84, -8.02, 45.71], [-8.8, -4.41, 44.87], [-5.28, -5.56, 44.07], [-7.43, -6.79, 44.07], [-6.05, -9.18, 43.27], [-6.72, -3.09, 42.43], [-7.78, -6.18, 41.8], [-4.55, -6.79, 41.17], [-9.51, -3.17, 40.33], [-5.99, -4.32, 39.53], [-8.14, -5.56, 39.53], [-6.76, -7.95, 38.73], [-7.43, -1.86, 37.89], [-8.49, -4.94, 37.26], [-5.26, -5.6, 36.73], [-3.74, -8.24, 35.76], [-6.74, -3.02, 35.02], [-8.87, -4.29, 34.92], [-7.43, -6.75, 34.46], [-6.0, -9.33, 33.42], [-8.9, -4.16, 32.46], [-5.8, -4.56, 32.65], [-4.5, -7.04, 31.92], [-10.31, -1.79, 53.02], [-1.47, -7.18, 52.9], [-2.56, -0.35, 51.8], [-1.0, -3.06, 51.28], [-2.25, -5.85, 51.02], [-9.55, -3.11, 50.22], [-3.79, -3.19, 49.28], [-10.95, -0.69, 48.59], [-2.36, -5.66, 48.59], [-11.77, -4.22, 47.81], [-1.72, -1.85, 46.97], [-2.78, -4.93, 46.34], [-10.28, -1.83, 45.71], [-4.51, -1.93, 44.87], [-0.99, -3.08, 44.07], [-3.14, -4.31, 44.07], [-1.76, -6.7, 43.27], [-2.43, -0.62, 42.43], [-3.49, -3.7, 41.8], [-10.99, -0.6, 41.17], [-5.22, -0.7, 40.33], [-1.7, -1.85, 39.53], [-3.85, -3.08, 39.53], [-2.47, -5.47, 38.73], [-3.14, 0.61, 37.89], [-4.2, -2.47, 37.26], [-0.97, -3.11, 36.73], [-10.16, -2.04, 35.76], [-2.46, -0.55, 35.0], [-4.62, -1.75, 34.97], [-3.13, -4.33, 34.42], [-1.66, -6.87, 33.3], [-4.67, -1.68, 32.55], [-1.62, -2.12, 32.62], [-10.83, -0.79, 31.93], [-6.02, 0.69, 53.02], [-7.91, -0.99, 52.9], [-11.14, -5.3, 51.8], [-9.58, -8.01, 51.28], [-8.68, 0.34, 51.02], [-5.26, -0.63, 50.22], [-10.22, 3.0, 49.28], [-6.66, 1.79, 48.59], [-8.79, 0.53, 48.59], [-7.48, -1.75, 47.81], [-10.29, -6.8, 46.97], [-9.21, 1.26, 46.34], [-5.99, 0.65, 45.71], [-2.36, -10.6, 44.87], [-9.57, -8.03, 44.07], [-9.57, 1.88, 44.07], [-8.2, -0.51, 43.27], [-11.01, -5.57, 42.43], [-9.92, 2.49, 41.8], [-6.7, 1.88, 41.17], [-3.08, -9.36, 40.33], [-10.28, -6.8, 39.53], [-10.28, 3.11, 39.53], [-8.91, 0.72, 38.73], [-11.72, -4.34, 37.89], [-12.78, -7.42, 37.26], [-9.57, -8.04, 36.7], [-5.88, 0.44, 35.78], [-11.03, -5.51, 34.95], [-2.43, -10.49, 34.91], [-9.61, 1.9, 34.47], [-8.1, -0.63, 33.42], [-2.52, -10.39, 32.45], [-10.15, -7.01, 32.49], [-6.61, 1.68, 31.99]], "largest_force_eV_per_A": 0.038}, "notes_on_the_results": {"warnings": ["Ca₂PI's bare levels, and so the dipole, are those of its partly filled plane, and may be far from a real surface's. So may the line-up, where the crystals hardly bond.", "The slab of Sr₄P₂O carries a field, by which its levels are put 0.12 eV lower at the interface than in its middle. The values are less sure for that."]}, "run_times": ["structure search with the learned potential PET-MAD and D3 (201 atoms): 223 s on 16 vCPUs (AMD EPYC).", "r²SCAN+rVV10 potentials and edges of a bulk crystal in our DFT code, 2 runs (4 to 7 atoms): 6 s each on 16 vCPUs (AMD EPYC).", "HSE06 band edges of a bulk crystal in our DFT code, 2 runs (4 to 7 atoms): 7 to 9 s each on 16 vCPUs (AMD EPYC).", "r²SCAN+rVV10 relaxation of a slab in our DFT code, 5 runs (96 to 201 atoms): 151 to 1,627 s each on 16 vCPUs (Intel Xeon).", "r²SCAN+rVV10 single point of a slab in our DFT code, 5 runs (96 to 201 atoms): 73 to 591 s each on 16 vCPUs (Intel Xeon)."]}